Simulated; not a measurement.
{"series": "The (100) films of NiSi (MnP type) with both faces ending in Si that, as cut, lies 0.87 Å above the next layer, of Ni, with H on the upper face", "what_changes": "the thickness", "about": "These values are gathered from the members' own records, and the series may have further members that aren't given here. A pair of members is compared in the methods that have both. The methods disagree on it if two put it in opposite orders, each by more than any stated margin, and it's otherwise too close to tell if one is within that margin. Signs are counted likewise. A percentage is null where the mean size is within the margin. Agreement between methods doesn't show that they're right.", "quantities": [{"quantity": "the ballistic conductance per area along [010], in 1/(fΩ m²)", "methods_and_checks": ["Plane-wave DFT in VASP, for perfect, free-standing cuts through the crystal, relaxed in r²SCAN, and scaled to each other method's lattice. The cover has one atom in each repeat of the bare film, or 5.4 per nm². It's perfectly ordered, so it changes the bands but scatters nothing. Its atoms lie 3.3 Å apart, in rows that are 5.6 Å apart and run at 0° to [010] and 90° to [001]. Sizes are nominal. The ballistic conductance counts the open channels at 300 K, and isn't a resistivity. It hasn't been checked against measurements."], "members": [{"member": "0.77 nm, of Ni6HSi6", "r²SCAN": 0.633, "PBEsol": 0.649, "RPBE": 0.628}, {"member": "1.28 nm, of Ni10HSi10", "r²SCAN": 0.416, "PBEsol": 0.43, "RPBE": 0.399}], "agreement": {"margin": 0.02, "all methods": {"on_each_member's_sign": {"agree": 2, "disagree": 0}, "on_each_pair's_order": {"agree": 1, "disagree": 0}}, "PBEsol against r²SCAN": {"on_each_member's_sign": {"agree": 2, "disagree": 0}, "on_each_pair's_order": {"agree": 1, "disagree": 0}, "mean_difference": 0.015, "mean_absolute_difference_as_percent_of_the_mean_size": 2.9, "mean_absolute_difference_in_changes_between_members_as_percent_of_their_mean_size": 0.9}, "RPBE against r²SCAN": {"on_each_member's_sign": {"agree": 2, "disagree": 0}, "on_each_pair's_order": {"agree": 1, "disagree": 0}, "mean_difference": -0.011, "mean_absolute_difference_as_percent_of_the_mean_size": 2.1, "mean_absolute_difference_in_changes_between_members_as_percent_of_their_mean_size": 5.5}}}, {"quantity": "the ballistic conductance per area along [001], in 1/(fΩ m²)", "methods_and_checks": ["Plane-wave DFT in VASP, for perfect, free-standing cuts through the crystal, relaxed in r²SCAN, and scaled to each other method's lattice. The cover has one atom in each repeat of the bare film, or 5.4 per nm². It's perfectly ordered, so it changes the bands but scatters nothing. Its atoms lie 3.3 Å apart, in rows that are 5.6 Å apart and run at 0° to [010] and 90° to [001]. Sizes are nominal. The ballistic conductance counts the open channels at 300 K, and isn't a resistivity. It hasn't been checked against measurements."], "members": [{"member": "0.77 nm, of Ni6HSi6", "r²SCAN": 0.47, "PBEsol": 0.494, "RPBE": 0.442}, {"member": "1.28 nm, of Ni10HSi10", "r²SCAN": 0.265, "PBEsol": 0.279, "RPBE": 0.252}], "agreement": {"margin": 0.02, "all methods": {"on_each_member's_sign": {"agree": 2, "disagree": 0}, "on_each_pair's_order": {"agree": 1, "disagree": 0}}, "PBEsol against r²SCAN": {"on_each_member's_sign": {"agree": 2, "disagree": 0}, "on_each_pair's_order": {"agree": 1, "disagree": 0}, "mean_difference": 0.019, "mean_absolute_difference_as_percent_of_the_mean_size": 5.2, "mean_absolute_difference_in_changes_between_members_as_percent_of_their_mean_size": 4.9}, "RPBE against r²SCAN": {"on_each_member's_sign": {"agree": 2, "disagree": 0}, "on_each_pair's_order": {"agree": 1, "disagree": 0}, "mean_difference": -0.0205, "mean_absolute_difference_as_percent_of_the_mean_size": 5.6, "mean_absolute_difference_in_changes_between_members_as_percent_of_their_mean_size": 7.3}}}, {"quantity": "the adsorption energy over half a molecule, in eV", "methods_and_checks": ["Plane-wave DFT in VASP, for perfect, free-standing cuts through the crystal, relaxed in r²SCAN, and scaled to each other method's lattice. The cover has one atom in each repeat of the bare film, or 5.4 per nm². It's perfectly ordered, so it changes the bands but scatters nothing. Its atoms lie 3.3 Å apart, in rows that are 5.6 Å apart and run at 0° to [010] and 90° to [001]. Sizes are nominal. The ballistic conductance counts the open channels at 300 K, and isn't a resistivity. It hasn't been checked against measurements."], "members": [{"member": "0.77 nm, of Ni6HSi6", "r²SCAN": -0.5, "PBEsol": -0.62, "RPBE": -0.23}, {"member": "1.28 nm, of Ni10HSi10", "r²SCAN": -0.56, "PBEsol": -0.67, "RPBE": -0.28}], "agreement": {"margin": 0.03, "all methods": {"on_each_member's_sign": {"agree": 2, "disagree": 0}, "on_each_pair's_order": {"agree": 1, "disagree": 0}}, "PBEsol against r²SCAN": {"on_each_member's_sign": {"agree": 2, "disagree": 0}, "on_each_pair's_order": {"agree": 1, "disagree": 0}, "mean_difference": -0.115, "mean_absolute_difference_as_percent_of_the_mean_size": 21.7, "mean_absolute_difference_in_changes_between_members_as_percent_of_their_mean_size": 16.7}, "RPBE against r²SCAN": {"on_each_member's_sign": {"agree": 2, "disagree": 0}, "on_each_pair's_order": {"agree": 1, "disagree": 0}, "mean_difference": 0.275, "mean_absolute_difference_as_percent_of_the_mean_size": 51.9, "mean_absolute_difference_in_changes_between_members_as_percent_of_their_mean_size": 16.7}}}]}